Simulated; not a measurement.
{"property": "local vibrational modes of a defect", "host": "α-Al₂O₃", "formula": "Al2O3", "defect": "P on a site of Al", "symbol": "P_Al", "charge": "-4", "space_group_of_the_host": "R-3c", "series": ["Local modes of an atom on a site of Al in α-Al₂O₃", "Local modes of P_Al in α-Al₂O₃, by charge", "Local modes of P_Al(-4) across hosts"], "method": "Every value is calculated by DFT, and not measured, in the plane-wave PAW program VASP 6.6.1, and is in the meta-GGA r²SCAN unless it's under another method's name. The cell has 80 sites, on the lattice of r²SCAN in our DFT code, with one mean-value k-point, a cutoff of 500 eV and the PAW files Al, O_GW_new and P_GW. Its charge has a uniform background, and its forces no correction for that. Each run began with a rough one in PBEsol, from neutral atoms, whose mismatch in charge can set off a BRMIX warning there. The form and spin that it starts from were the lowest at this charge in HSE06, in a search of many sites, shapes and spins in our DFT code, in which this charge is stable for some Fermi levels. That leaves out states whose carrier spreads into the host's bands. Such a search misses a lower form in about 4% of cases. r²SCAN relaxed that start, and moved the light atom (P#1) by ±0.02 Å along three axes. The other force constants began as the perfect supercell's in r²SCAN, with guessed springs for new bonds. Those that a local mode needs were then calculated, by further moves along it, until at least 95% of it lay along calculated moves. That analysis is by our own code. To compare methods, the screened hybrid HSE06 and the GGAs PBEsol and RPBE were each set to relax the defect in that cell, and to move one light atom there along its stiffest axis. All keep that one lattice. Each method's own would change its values. There is no dispersion term, spin–orbit coupling, temperature or zero-point expansion of the lattice.", "lab_check": "For modes of heavier atoms, r²SCAN passed a check against 45 measured lines in semiconductors, with none in an oxide. It found no mode for one. Its harmonic values of the rest were 2.0% off on average and 9% at worst, and its changes between defects in one host were 8% off, with the right sign in 269 of the 270 that were over 3%. HSE06 was about 2% off, and PBEsol and RPBE 3 to 4% too low. Over both H and heavier atoms, 45 isotope shifts were 4.6% off. Most of the measured lines were read in abstracts, reviews and tables, and no mode in a gap of the host's bands was among them.", "known_error": "In 95 defects in oxides, nitrides and other crystals with wide gaps, a cell of about twice this size changed local modes by 0.5% on average and 2.6% at most, but for one that relaxed otherwise. A 2×2×2 k-mesh changed those of about 120 defects by 0.2% on average and 3% at most. Harder PAW files at 950 eV changed 115 defects' modes by 0.5% on average and 7% at most. Moving every atom changed three defects' by at most 0.2%. A mode near a band's edge can count as local in one cell and not in another, and one can be missed if it's weakly localised, above all in a gap, or if it lies mostly on a displaced neighbour. Under 1,000 cm⁻¹ HSE06's values, which come from its forces, are now and then rough. ", "definitions": "A local mode here lies outside the perfect crystal's phonon bands (over 1% above their top, or in a gap and 2.5% clear of them), and has at least 30% of its kinetic energy on the light atoms and their neighbours. The defect's other atoms may have modes of their own, which are given apart, and only where they were calculated and lie over 2% above the bands. The point group is that of the atoms within about 3 Å of the defect, to 0.05 Å. Modes that it makes degenerate are given as one, at their mean, since the cell's shape and its k-points can split them, and can lower the point group too. Wavenumbers are harmonic unless they're called anharmonic, and are for each element's commonest isotope. Whether a mode shows in infrared absorption or Raman scattering isn't calculated. A light atom's force constants and own wavenumbers are with every other atom held, along its three principal axes, and aren't lines of a spectrum. Its quartiles are those of the wavenumbers among which its kinetic energy along that axis is shared once all atoms move. Inside the host's bands these are rough, since they rest mostly on the perfect crystal's force constants, and are no sharp lines. A small v is a vacancy.", "structure_in_r²SCAN": {"shape": "One P lies 0.96 Å from a 6-fold site of Al, with 2 O at 1.81 to 1.99 Å and 2 Al at 2.23 to 2.27 Å. Of the host's other atoms, these have drawn apart: O–Al from 1.97 to 2.71 Å, Al–O from 1.97 to 2.80 Å and Al–O from 1.97 to 2.82 Å.", "point_group": "C1", "atoms_Å": {"P#1": "0.000 0.000 0.000", "O#2": "-0.150 -1.802 -0.036", "O#3": "-0.536 1.911 -0.171", "Al#4": "0.475 0.153 -2.176", "Al#5": "-1.820 -1.089 -0.800"}, "largest_force_left_eV/Å": 0.01}, "electrons_in_r²SCAN": {"net_spin_μB": 0, "least_gap_within_one_spin_at_the_k_point_eV": 3.58, "energies_of_other_net_spins_above_it_unrelaxed_eV": {"2 μB": 3.7}}, "top_of_the_host's_phonon_bands_in_r²SCAN": "877 cm⁻¹, from the force constants of a perfect cell of 190 sites. Those lack the long-range field of the longest longitudinal optical waves, which may lie higher, or in a gap. Without that field a gap among the optical bands can also close, and a mode in it then isn't listed.", "local_modes": "In r²SCAN none was found about P#1, whose motion is shared among the host's own modes, or only weakly localised.", "light_atoms_in_r²SCAN": [{"atom": "P#1", "neighbours_Å": {"O#2": 1.809, "O#3": 1.992, "Al#4": 2.232, "Al#5": 2.267}, "principal_axes": [{"axis": "-0.18 0.01 0.98", "force_constant_eV/Å²": 26.3, "own_wavenumber_cm⁻¹": 481, "quartiles_cm⁻¹": [290, 500, 590]}, {"axis": "-0.98 -0.08 -0.18", "force_constant_eV/Å²": 22.2, "own_wavenumber_cm⁻¹": 441, "quartiles_cm⁻¹": [310, 420, 520]}, {"axis": "-0.08 1.00 -0.02", "force_constant_eV/Å²": 16.2, "own_wavenumber_cm⁻¹": 377, "quartiles_cm⁻¹": [170, 220, 410]}]}], "own_wavenumber_of_P#1_along_its_stiffest_axis": {"by_method_cm⁻¹": {"r²SCAN": 481, "HSE06": 479, "PBEsol": 445, "RPBE": 454}, "methods'_range_as_%_of_their_mean": 7.6}, "bonds_by_method_Å": {"P#1–O#2": {"r²SCAN": 1.809, "HSE06": 1.795, "PBEsol": 1.833, "RPBE": 1.837}}, "host_crystal": {"primitive_cell_Å": ["-4.7596 0.0000 0.0000", "2.3798 -4.1219 0.0000", "-2.3798 1.3740 4.3321"], "supercell_matrices": {"80 sites": [[-2, -2, 0], [-2, 0, 0], [0, 0, -2]]}}, "run_times": ["r²SCAN relaxation, force constants and local modes, in VASP, in the small cell (80 atoms): 1,206 s on 16 vCPUs (AMD EPYC).", "HSE06 relaxation and displacements, in VASP, in the small cell (80 atoms): 2,356 s on 16 vCPUs (Intel Xeon).", "PBEsol relaxation and displacements, in VASP, in the small cell (80 atoms): 303 s on 16 vCPUs (AMD EPYC).", "RPBE relaxation and displacements, in VASP, in the small cell (80 atoms): 440 s on 16 vCPUs (AMD EPYC).", "r²SCAN single point at another spin, in VASP, in the small cell (80 atoms): 77 s on 16 vCPUs (Intel Xeon)."]}